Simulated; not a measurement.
{"property": "nucleation of a metal on a surface: a small cluster, flat against heaped", "metal": "In", "atoms": 3, "substrate": "bare GaN(10-10)", "series": ["In clusters on bare GaN(10-10), by the number of atoms", "Clusters of 3 atoms on bare GaN(10-10), by the metal", "Clusters of 3 In atoms, by the substrate"], "slab": "The slab was cut from the bulk crystal, with 4 bilayers and a bare, relaxed back. The lowest 2 are held. Its cell has 96 atoms.", "method": "Plane-wave PAW DFT, with a dipole correction, a 2×2 k-mesh and 0.03 eV of Gaussian smearing, from which the energies are extrapolated to none. r²SCAN+rVV10 (cutoff 510 eV) chose the structures. PBEsol (510 eV) and rev-vdW-DF2 (510 eV) relaxed those again wherever they give a value, with no wider search. All are on r²SCAN+rVV10's lattice. In the DFT code each final energy had a search for lower electronic states with collinear spins, which doesn't try every magnetic order. There is no spin–orbit, zero-point or thermal term, and no vibrations were calculated. The free atom is in each method's lowest state, which needn't be the real atom's.", "search": "The learned potentials PET-MAD-S v1.6.0 and PET-OMat-S v1.0.0 (with D3) and a third one relaxed 370 random, grown and altered starts, and any that split or came within 4.3 Å of its periodic image was dropped. r²SCAN+rVV10 at 450 eV on a 1×1 k-mesh shifted off Γ began to relax 17 of their low structures, and went on with 7, of which 2 had the full settings. A potential also chose some of the relaxations' steps, but every structure here ends on DFT's own forces (at most 0.06 eV/Å, or 0.08 in the other relaxed methods).", "definitions": "A cluster is heaped if an atom sits on top of others, or stands over 1.2 Å above one and clearly further from the slab, so an upright one counts. Any other is called flat, and can be tilted, puckered or even three-dimensional. Either may be a saddle. One under which a bond of the slab has parted counts apart, as reacted. Reactions, alloying and defects weren't searched for. But for their difference, the energies are of the lower of flat and heaped, and a positive binding is a gain.", "known_errors": "This method missed our own marks against measurements. In r²SCAN+rVV10, dimers' binding on metals had a median error of 47% (0.09 eV; always guessing the measured median gives 34%), too strong in 6 of 14, with the right sign in 10 of 11 changes over 0.1 eV. Lone atoms' binding, nearly all on metals, had a median error of 26% (0.53 eV; always guessing the measured median gives 15%), too strong in 21 of 26, with the right sign in 48 of 62 changes over 0.1 eV. Whether the flat cluster of six is the lower gave the observed wetting in 50 of 59 pairs, and wrongly said 'wets' in 9 and 'does not wet' in 0, while guessing that metals alone are wetted gets 50. No nitride, silica or passivated face was among these. A search of twice the effort from another seed, on 25 random pairs of this sort, ended over 0.1 eV lower for 8 of 129 structures and as much higher for 1 (by at most 1.2 eV, or 11% of that one's binding against free atoms). It found 6 forms that the first hadn't, and missed 3. With a denser mesh (and a metal one layer thicker) or a wider sheet, the binding per atom of 12 clusters of four against free atoms moved by at most 0.09 eV (2%). Heaped less flat moved by at most 0.11 eV (10% of its mean size), but for one case whose new search missed the lowest heap, by 2.0 eV.", "doubts": ["Some of these results are doubtful; see the notes after them."], "energies_eV": {"heaped less flat, for the whole cluster (positive if flat is lower)": {"r²SCAN+rVV10": 1.13, "PBEsol": 0.97, "rev-vdW-DF2": 1.05}, "binding per atom, against lone adatoms": {"r²SCAN+rVV10": 0.25, "PBEsol": 0.33, "rev-vdW-DF2": 0.22}, "binding of the last atom, against a lone adatom": {"r²SCAN+rVV10": 0.58, "PBEsol": 0.59, "rev-vdW-DF2": 0.52}, "binding per atom, against free atoms": {"r²SCAN+rVV10": 2.57, "PBEsol": 2.47, "rev-vdW-DF2": 2.37}}, "agreement_on_the_sign": {"heaped less flat, for the whole cluster (positive if flat is lower)": "all 3 methods agree", "binding per atom, against lone adatoms": "all 3 methods agree"}, "structures_in_r²SCAN+rVV10": {"surface_cell_ang": [[10.85, 0.0], [-4.94, 9.09]], "flat": {"shape": "planar", "raised_atoms": 0, "distances_between_neighbours_ang": [2.89, 3.82], "each_atom's_nearest_in_the_slab_ang": ["N 2.29", "N 2.55, Ga 2.69", "N 2.27"], "heights_over_the_clean_slab's_highest_atom_but_H_ang": [1.88, 2.25, 2.02], "largest_move_of_a_slab_atom_but_H_ang": 0.39, "bader_charge_e": 1.16, "atoms'_Hirshfeld_moments_muB": [0.0, 0.1, 0.4], "moment_of_the_cell_muB": 1.0, "highest_filled_and_lowest_empty_level_on_the_mesh_from_the_vacuum_eV": [-4.41, -3.47], "binding_within_the_cluster_lifted_off_and_frozen_eV": 2.36, "binding_of_that_frozen_cluster_to_the_slab_eV": 5.35, "distance_to_its_periodic_image_ang": 5.0, "atoms_from_its_middle_ang": ["In -1.68 1.95 -0.17", "In 1.01 0.93 0.20", "In 0.67 -2.87 -0.03"], "nearest_slab_atoms_ang": ["N 1.01 -3.92 -2.01", "N -1.45 0.65 -2.04", "N 1.29 2.10 -2.05", "Ga 2.24 0.44 -2.15", "Ga -3.03 3.48 -1.93", "Ga -0.53 -1.04 -2.01", "Ga -0.35 1.93 -2.99", "Ga 2.11 -2.63 -2.94", "N -1.31 3.63 -2.95"]}, "heaped": {"shape": "planar", "raised_atoms": 1, "distances_between_neighbours_ang": [2.94, 3.09, 3.13], "each_atom's_nearest_in_the_slab_ang": ["N 2.24", "N 2.31", "N 4.67"], "heights_over_the_clean_slab's_highest_atom_but_H_ang": [2.17, 1.94, 4.53], "largest_move_of_a_slab_atom_but_H_ang": 0.43, "bader_charge_e": 0.78, "atoms'_Hirshfeld_moments_muB": [0.3, 0.1, 0.2], "moment_of_the_cell_muB": 1.0, "highest_filled_and_lowest_empty_level_on_the_mesh_from_the_vacuum_eV": [-4.35, -3.68], "binding_within_the_cluster_lifted_off_and_frozen_eV": 3.09, "binding_of_that_frozen_cluster_to_the_slab_eV": 3.49, "distance_to_its_periodic_image_ang": 7.7, "atoms_from_its_middle_ang": ["In 1.58 0.22 -0.71", "In -1.54 0.28 -0.94", "In -0.04 -0.50 1.65"], "nearest_slab_atoms_ang": ["N 1.62 0.55 -2.92", "N -1.16 -0.94 -2.86", "Ga -2.76 1.92 -2.71", "Ga 2.54 -1.14 -2.95", "Ga -0.07 0.38 -3.80", "N -1.01 2.05 -3.77"]}}, "lone_adatom": {"binding_against_the_free_atom_eV": {"r²SCAN+rVV10": 2.32, "PBEsol": 2.14, "rev-vdW-DF2": 2.15}, "in_r²SCAN+rVV10": {"each_atom's_nearest_in_the_slab_ang": ["N 2.31"], "heights_over_the_clean_slab's_highest_atom_but_H_ang": [2.04], "largest_move_of_a_slab_atom_but_H_ang": 0.35, "bader_charge_e": 0.46, "atoms'_Hirshfeld_moments_muB": [0.4], "moment_of_the_cell_muB": 1.0, "highest_filled_and_lowest_empty_level_on_the_mesh_from_the_vacuum_eV": [-4.47, -3.75]}}, "free_atom's_unpaired_electrons": {"r²SCAN+rVV10": 1.0, "PBEsol": 1.0, "rev-vdW-DF2": 1.0, "HSE06+D3(BJ)": 1.0}, "clean_slab_in_r²SCAN+rVV10": {"band_edges_from_the_vacuum_on_a_2x2_mesh_through_Gamma_eV": [-5.87, -3.91]}, "other_runs": "Those of the lone adatom, the clean slab and the other references are in this pair's record of two atoms, and each smaller cluster's in its own.", "notes_on_the_results": {"doubts": ["The program questioned the state or energy of the lone adatom in HSE06+D3(BJ) (dispersion_reference_change)."]}, "run_times": ["relaxations with a learned potential, and not DFT, 4 runs (99 atoms): 1 to 11 s each on one shared H100.", "search for a cluster's structures on the learned potential PET-MAD-S v1.6.0 (99 atoms): 644 s on 8 vCPUs (AMD EPYC).", "search for a cluster's structures on the learned potential PET-OMat-S v1.0.0 (99 atoms): 336 s on 8 vCPUs (Intel Xeon).", "r²SCAN+rVV10 points of a first look at a cluster, in the DFT code, 10 runs (99 atoms): 86 to 170 s each on 8 vCPUs (AMD EPYC, AMD EPYC 9755, Intel Xeon).", "r²SCAN+rVV10 points of a first look at a cluster (first steps chosen on PET-MAD-S v1.6.0, corrected to them), in the DFT code, 4 runs (99 atoms): 144 to 252 s each on 8 vCPUs (AMD EPYC, AMD EPYC 9755).", "r²SCAN+rVV10 points of a first look at a cluster (first steps chosen on PET-OMat-S v1.0.0, corrected to them), in the DFT code, 3 runs (99 atoms): 119 to 268 s each on 8 vCPUs (AMD EPYC, AMD EPYC 9755, Intel Xeon).", "r²SCAN+rVV10 points that relax a cluster (first steps chosen on PET-OMat-S v1.0.0, corrected to them), in the DFT code, 2 runs (99 atoms): 172 to 259 s each on 8 vCPUs (AMD EPYC, AMD EPYC 9755).", "r²SCAN+rVV10 points that relax a cluster (first steps chosen on PET-MAD-S v1.6.0, corrected to them), in the DFT code, 3 runs (99 atoms): 193 to 658 s each on 8 vCPUs (AMD EPYC, Intel Xeon).", "r²SCAN+rVV10 points that relax a cluster, with the search for lower states, in the DFT code (99 atoms): 590 s on 16 vCPUs (Intel Xeon 6975P-C).", "r²SCAN+rVV10 points that relax a cluster, with the search for lower states (first steps chosen on PET-OMat-S v1.0.0, corrected to them), in the DFT code (99 atoms): 584 s on 16 vCPUs (Intel Xeon 6975P-C).", "PBEsol points that relax a cluster, with the search for lower states, in the DFT code (99 atoms): 505 s on 16 vCPUs (Intel Xeon).", "rev-vdW-DF2 points that relax a cluster, with the search for lower states, in the DFT code (99 atoms): 591 s on 16 vCPUs (Intel Xeon).", "r²SCAN+rVV10 single points of a cluster lifted off its slab, with the search for lower states, in the DFT code, 2 runs (3 atoms): 111 to 181 s each on 8 vCPUs (AMD EPYC 9755).", "PBEsol points that relax a cluster, with the search for lower states (first steps chosen on PET-OMat-S v1.0.0, corrected to them), in the DFT code (99 atoms): 724 s on 16 vCPUs (Intel Xeon).", "rev-vdW-DF2 points that relax a cluster, with the search for lower states (first steps chosen on PET-OMat-S v1.0.0, corrected to them), in the DFT code (99 atoms): 380 s on 16 vCPUs (Intel Xeon)."]}